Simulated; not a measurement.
{"material": "C2/c Nb₂O₅(100) on R-3c AlF₃(0001)", "family": "junctions of semiconductors and insulators", "design": {"substrate": "AlF3", "film": "Nb2O5", "fit": 1}, "method": "One abrupt interface between two stoichiometric slabs in vacuum, at 0 K, with the film strained to the substrate. Indices are on the axes of each space group's standard setting. Each crystal was relaxed beforehand in r²SCAN+rVV10 in VASP. The learned potential PET-MAD ranked its faces and endings, and with D3 chose the arrangement, and but for magnetic metals and some other magnets set the film's thinning and inner displacements and each slab's far face, which DFT holds as they are. r²SCAN+rVV10 in our DFT code (PAW, 480 eV, dipole correction) relaxed up to 6 Å on each side of the interface, and the same atoms of each slab alone, for up to three pairs of endings. The values are those of the pair with the highest work of separation less the cost of its two cuts, which is the potential's less what the bare slabs gain in DFT. Band edges are those of the unstrained bulk crystals in HSE06, plus any spin–orbit shift from r²SCAN in VASP, lined up by the atoms' potentials in each slab's middle, and followed to the interface along any field there.", "check_against_measurements": {"summary": "The valence offsets were compared with published measurements on 103 pairs, whatever face was measured, and the conduction offsets on 40, many of them derived from measured gaps. They were 0.91 and 0.93 eV off (root mean square). Half of the valence offsets were within 0.38 eV, but 19 missed by over 1 eV, and the worst by 3.9 eV. Sorted afterwards, those with a face that is said to be made neutral by a partly filled plane, or with a warning of a field, did no better than predicting no change, and those with a gap of over 6 eV were about 1.2 eV off. The work and the dipole are unchecked. About a fifth of the library was added after this comparison: most of its magnets, ordered alloys and semimetals, every crystal of over 24 atoms, and those with Pr, Nd or a noble gas.", "properties": {"valence offset": {"bar": "missed, with a mean error in a change of 0.92 eV, against a bar of 0.35 and 1.76 for predicting no change", "least_change_taken_as_resolved": "0.95 eV"}, "conduction offset": {"bar": "missed, with a mean error in a change of 0.70 eV, against a bar of 0.35 and 1.42 for predicting no change", "least_change_taken_as_resolved": "0.95 eV"}}}, "known_limit": "Our DFT code often warns that a k-mesh, which is shifted off Γ, lacks the crystal's symmetry. For 107 bulk crystals with that warning, the HSE06 gaps were within 0.1 eV of VASP's. Its effect on the slabs is untested.", "warnings": ["Nothing tests how far the two crystals would react in time, or whether this interface could be grown. Other faces, endings or oxygen contents can give very different values."], "caution": "Some of these results are doubtful; see the notes after them.", "substrate": {"formula": "AlF3", "space_group": "R-3c", "lattice_lengths_A": [4.795, 4.795, 12.48], "face": "(0001)", "cells_in_the_ending": 2, "outer_planes_before_relaxing": "F₃, Al₂ at 1.0 Å, F₆ at 2.1 Å", "on_the_relaxed_bare_face": "each element's outermost atom lies at a depth of 0.0 Å for F and 1.4 Å for Al", "hse06_gap_eV": 10.75, "r2scan_rvv10_gap_without_spin_orbit_coupling_eV": 9.22, "spin_orbit_coupling_included": false, "bare_ionisation_energy_eV": 14.5, "bare_electron_affinity_eV": 3.75}, "film": {"formula": "Nb2O5", "space_group": "C2/c", "lattice_lengths_A": [12.77, 4.868, 5.545], "face": "(100)", "cells_in_the_ending": 1, "outer_planes_before_relaxing": "O₂, Nb₂ at 0.8 Å, O₂ at 1.2 Å, O₂ at 2.5 Å", "on_the_relaxed_bare_face": "each element's outermost atom lies at a depth of 0.0 Å for O and 0.8 Å for Nb", "note": "The lattice lengths are the unstrained crystal's, and the bare levels the strained film's.", "hse06_gap_eV": 4.11, "r2scan_rvv10_gap_without_spin_orbit_coupling_eV": 3.09, "spin_orbit_coupling_included": true, "bare_ionisation_energy_eV": 8.83, "bare_electron_affinity_eV": 4.73}, "fit": "3 cells of Nb₂O₅(100) on 4 of AlF₃(0001), with [010] along [11-20], in 79.7 Å² and 270 atoms; the film is strained by −0.1% and −1.5% in the plane and +0.6% along its normal", "values": {"valence_offset_eV": 3.82, "conduction_offset_eV": -2.82, "work_of_separation_J_per_m2": 1.37, "shortest_distance_across_A": 1.76, "interface_dipole_eV": -1.85, "alignment": "straddling (type I), with the lower conduction edge in Nb₂O₅ and the higher valence edge in Nb₂O₅"}, "standard_errors": {}, "definitions": {"valence_offset_eV": "The film's valence edge less the substrate's.", "conduction_offset_eV": "The film's conduction edge less the substrate's.", "work_of_separation_J_per_m2": "The energy to part the interface into two relaxed slabs, with the film still strained.", "shortest_distance_across_A": "The shortest distance between an atom of the substrate and one of the film.", "interface_dipole_eV": "How far joining raises the film's levels against the substrate's, from where a common vacuum level puts them."}, "search": ["the learned potential PET-MAD, with D3's dispersion, relaxed 32 placings of 2 pairs of endings, and has a work of separation of 1.23 J/m² for this one", "AlF₃(0001) is made neutral by a partly filled outer plane, and ends, before relaxing and in 2 cells of its face, in F₃, Al₂ at 1.0 Å, F₆ at 2.1 Å", "Nb₂O₅ ends, before relaxing and in one cell of its face, in O₂, Nb₂ at 0.8 Å, O₂ at 1.2 Å, O₂ at 2.5 Å"], "other_endings": ["in the same DFT with AlF₃ ending in F, Al at 1.0 Å, F₅ at 2.1 Å, which ranks 0.44 J/m² behind: valence offset +2.18 eV, conduction offset −4.46 eV, dipole −2.64 eV and work of separation 0.88 J/m², with a bare ionisation energy of 13.65 eV for AlF₃ and O–Al nearest across (its joined cell's furthest atom, of F, moved 0.78 Å; less sure, for a rearranged bare slab)"], "bonding": "shortest distance across 1.76 Å (O–Al, the film's atom first); contacts within 1.17 times their covalent radii and 0.7 Å of both atoms' shortest: O–Al 2.5 per nm² at 1.76–1.78 Å, Nb–F 7.5 per nm² at 2.12–2.36 Å", "structure": {"cell_A": [[-2.398, 4.153, 0.0], [-14.385, -8.305, 0.0], [0.0, 0.0, 51.2]], "symbols": "F F F Al Al F F F F F F Al Al F F F F F F Al Al F F F F F F Al Al F F F F F F Al Al F F F F F F Al Al F F F F F F Al Al F F F F F F Al Al F F F F F F Al Al F F F F F F Al Al F F F F F F Al Al F F F F F F Al Al F F F F F F Al Al F F F F F F Al Al F F F F F F Al Al F F F F F F Al Al F F F F F F Al Al F F F F F F Al Al F F F O O Nb Nb O O O O O O Nb Nb O O O O Nb Nb O O O O O O Nb Nb O O O O Nb Nb O O O O O O Nb Nb O O O O Nb Nb O O O O O O Nb Nb O O O O Nb Nb O O O O O O Nb Nb O O O O Nb Nb O O O O O O Nb Nb O O O O Nb Nb O O O O O O Nb Nb O O O O Nb Nb O O O O O O Nb Nb O O O O Nb Nb O O O O O O Nb Nb O O", "substrate_atoms": 144, "positions_from_the_learned_potential_A": [[-7.16, 1.4, 6.67], [-3.46, 0.08, 7.26], [-2.07, 2.29, 6.88], [-4.78, -2.74, 8.28], [-2.57, 1.25, 8.05], [-3.91, 1.68, 9.16], [-1.84, 0.03, 9.19], [-3.86, -1.64, 9.23], [-6.3, -2.5, 9.08], [-6.73, -0.06, 9.07], [-1.51, 2.45, 9.25], [-2.36, -1.34, 10.23], [-7.27, -1.41, 10.21], [-3.35, -0.26, 11.27], [-5.3, 1.4, 11.25], [-3.33, 3.03, 11.28], [-8.13, -0.23, 11.25], [-7.67, -2.78, 11.28], [-5.78, -1.11, 11.22], [-4.81, 0.0, 12.29], [-16.77, -4.15, 12.32], [-1.44, 0.27, 13.35], [-1.91, 2.77, 13.35], [-3.84, 1.11, 13.35], [-6.24, 0.27, 13.35], [-4.31, -1.38, 13.35], [-6.24, -3.04, 13.35], [-2.4, 1.38, 14.39], [-7.19, 1.38, 14.39], [-3.35, 2.5, 15.43], [-2.88, -0.0, 15.43], [-0.96, 1.66, 15.43], [-5.75, -1.66, 15.43], [-7.68, -0.0, 15.43], [-5.75, 1.66, 15.43], [-4.8, 2.77, 16.47], [-7.19, -1.38, 16.47], [-8.63, -1.11, 17.51], [-6.71, -2.77, 17.51], [-1.44, -0.27, 17.51], [-3.84, -1.11, 17.51], [-4.31, 1.38, 17.51], [-6.24, -0.27, 17.51], [-2.4, 4.15, 18.55], [-4.8, -0.0, 18.55], [-0.96, 1.11, 19.59], [-2.88, 2.77, 19.59], [-8.15, 0.27, 19.59], [-5.75, 1.11, 19.59], [-5.28, -1.38, 19.59], [-3.35, 0.27, 19.59], [-2.39, 1.36, 20.65], [-4.82, -2.74, 20.63], [-6.33, -2.4, 21.55], [-6.84, 0.07, 21.7], [-1.48, 2.47, 21.73], [-3.81, 1.59, 21.75], [-1.88, -0.04, 21.72], [-3.79, -1.69, 21.69], [-7.28, -1.33, 22.7], [-4.76, 2.71, 22.78], [-8.19, -0.38, 23.95], [-7.48, -2.8, 23.65], [-5.7, -1.06, 23.46], [-3.35, -0.37, 23.79], [-5.33, 1.34, 23.89], [-3.37, 2.95, 23.96], [-2.39, 4.14, 24.91], [-4.85, -0.18, 24.71], [-5.5, -1.42, 25.75], [-1.34, 0.88, 25.64], [-3.94, 0.59, 25.92], [-14.35, -2.75, 6.67], [-10.65, -4.08, 7.26], [-9.27, -1.86, 6.88], [-11.97, -6.89, 8.28], [-9.76, -2.9, 8.05], [-11.1, -2.47, 9.16], [-9.03, -4.13, 9.19], [-11.05, -5.79, 9.23], [-13.49, -6.66, 9.08], [-13.92, -4.22, 9.07], [-8.71, -1.7, 9.25], [-9.55, -5.49, 10.23], [-14.46, -5.57, 10.21], [-10.54, -4.41, 11.27], [-12.49, -2.76, 11.25], [-10.52, -1.12, 11.28], [-15.33, -4.39, 11.25], [-14.86, -6.93, 11.28], [-12.97, -5.26, 11.22], [-12.0, -4.15, 12.29], [-9.58, -0.0, 12.32], [-8.63, -3.88, 13.35], [-9.11, -1.38, 13.35], [-11.03, -3.04, 13.35], [-13.43, -3.88, 13.35], [-11.5, -5.54, 13.35], [-13.43, -7.19, 13.35], [-9.59, -2.77, 14.39], [-14.39, -2.77, 14.39], [-10.55, -1.66, 15.43], [-10.07, -4.15, 15.43], [-8.15, -2.5, 15.43], [-12.94, -5.81, 15.43], [-14.87, -4.15, 15.43], [-12.94, -2.5, 15.43], [-11.99, -1.38, 16.47], [-14.39, -5.54, 16.47], [-15.83, -5.26, 17.51], [-13.9, -6.92, 17.51], [-8.63, -4.43, 17.51], [-11.03, -5.26, 17.51], [-11.5, -2.77, 17.51], [-13.43, -4.43, 17.51], [-9.59, -0.0, 18.55], [-11.99, -4.15, 18.55], [-8.15, -3.04, 19.59], [-10.07, -1.38, 19.59], [-15.34, -3.88, 19.59], [-12.94, -3.04, 19.59], [-12.47, -5.54, 19.59], [-10.55, -3.88, 19.59], [-9.59, -2.77, 20.63], [-11.99, -6.92, 20.62], [-13.47, -6.61, 21.54], [-13.98, -4.12, 21.73], [-8.72, -1.62, 21.71], [-11.01, -2.5, 21.75], [-9.04, -4.16, 21.67], [-10.98, -5.85, 21.67], [-14.38, -5.59, 22.7], [-9.56, -5.5, 22.75], [-15.3, -4.67, 23.95], [-14.56, -7.07, 23.64], [-12.78, -5.35, 23.53], [-10.6, -4.32, 23.58], [-12.51, -2.69, 23.93], [-10.67, -1.02, 24.01], [-7.37, -3.96, 24.99], [-12.03, -4.23, 24.65], [-13.36, -4.61, 25.69], [-8.63, -2.94, 25.71], [-10.89, -4.29, 25.91], [-14.01, -2.84, 44.53], [-16.25, -4.5, 44.53], [-13.42, -7.01, 43.7], [-2.77, 2.24, 43.7], [-15.3, -6.69, 43.69], [-13.03, -5.08, 43.69], [-2.97, 2.8, 41.91], [-13.03, -7.46, 41.91], [-14.88, -5.98, 40.59], [-12.19, -5.08, 40.58], [-2.24, 2.42, 40.18], [-12.99, -6.64, 40.18], [-13.86, -3.36, 39.36], [-16.61, -4.13, 39.36], [-1.94, 1.58, 38.27], [-13.57, -5.96, 38.27], [-13.56, -4.2, 37.44], [-14.79, -7.59, 37.44], [-15.31, -4.14, 37.05], [-3.62, 3.3, 37.06], [-14.72, -6.78, 35.71], [-12.82, -4.56, 35.71], [-14.64, -3.05, 34.37], [-2.35, 3.35, 34.37], [-14.0, -7.14, 33.98], [-3.17, 1.78, 33.99], [-1.64, 0.93, 33.15], [-13.98, -5.38, 33.16], [-16.1, -3.83, 32.07], [-3.75, 2.49, 32.08], [-1.32, 0.08, 31.23], [-14.56, -4.68, 31.22], [-12.68, -5.34, 30.84], [-15.37, -6.25, 30.85], [-14.61, -3.87, 29.5], [-0.58, -0.23, 29.48], [-2.58, 1.14, 28.09], [-14.44, -6.14, 27.81], [-13.95, -4.25, 27.75], [-0.84, 0.48, 27.74], [-16.11, -4.3, 26.55], [-13.87, -2.48, 27.03], [-9.21, -0.07, 44.53], [-11.45, -1.73, 44.53], [-8.62, -4.24, 43.7], [-12.37, -3.3, 43.7], [-10.5, -3.92, 43.69], [-8.24, -2.31, 43.69], [-12.56, -2.74, 41.91], [-8.24, -4.69, 41.91], [-10.08, -3.21, 40.59], [-7.4, -2.32, 40.58], [-11.83, -3.12, 40.18], [-8.2, -3.88, 40.18], [-9.07, -0.59, 39.36], [-11.82, -1.36, 39.36], [-11.53, -3.95, 38.27], [-8.78, -3.19, 38.27], [-8.77, -1.43, 37.44], [-10.0, -4.82, 37.44], [-10.52, -1.37, 37.05], [-13.21, -2.23, 37.06], [-9.93, -4.01, 35.71], [-8.03, -1.79, 35.71], [-9.84, -0.29, 34.37], [-11.94, -2.19, 34.37], [-9.2, -4.37, 33.98], [-12.76, -3.75, 33.99], [-11.23, -4.61, 33.15], [-9.19, -2.61, 33.16], [-11.28, -1.06, 32.05], [-13.35, -3.05, 32.07], [-10.93, -5.45, 31.25], [-9.75, -1.9, 31.18], [-7.88, -2.61, 30.84], [-10.55, -3.48, 30.85], [-9.62, -1.15, 29.4], [-10.17, -5.86, 29.54], [-12.23, -4.4, 28.16], [-9.6, -3.52, 28.09], [-9.16, -1.74, 27.65], [-10.29, -5.27, 27.76], [-11.12, -1.67, 26.95], [-8.95, -0.14, 26.51], [-4.42, 2.7, 44.53], [-6.66, 1.04, 44.53], [-3.83, -1.48, 43.7], [-7.57, -0.53, 43.7], [-5.7, -1.15, 43.69], [-3.44, 0.46, 43.69], [-7.77, 0.03, 41.91], [-3.44, -1.92, 41.91], [-5.29, -0.44, 40.59], [-2.6, 0.45, 40.58], [-7.04, -0.35, 40.18], [-3.4, -1.11, 40.18], [-4.27, 2.18, 39.36], [-7.02, 1.41, 39.36], [-6.73, -1.19, 38.27], [-3.98, -0.42, 38.27], [-3.97, 1.34, 37.44], [-5.2, -2.05, 37.44], [-5.72, 1.4, 37.05], [-8.42, 0.54, 37.06], [-5.13, -1.24, 35.71], [-3.23, 0.98, 35.71], [-5.05, 2.48, 34.37], [-7.15, 0.58, 34.37], [-4.41, -1.6, 33.98], [-7.97, -0.98, 33.99], [-6.44, -1.84, 33.15], [-4.39, 0.16, 33.16], [-6.51, 1.7, 32.08], [-8.54, -0.3, 32.06], [-6.12, -2.7, 31.23], [-4.97, 0.82, 31.28], [-3.08, 0.19, 30.86], [-5.78, -0.73, 30.85], [-4.97, 1.74, 29.61], [-5.41, -3.1, 29.5], [-7.3, -1.88, 27.82], [-4.66, -0.74, 28.21], [-4.46, 1.34, 27.84], [-5.4, -2.3, 27.78], [-6.26, 1.02, 27.03], [-4.26, 2.99, 27.1]], "relaxed_positions_A": [[-7.16, 1.4, 6.67], [-3.46, 0.08, 7.26], [-2.07, 2.29, 6.88], [-4.78, -2.74, 8.28], [-2.57, 1.25, 8.05], [-3.91, 1.68, 9.16], [-1.84, 0.03, 9.19], [-3.86, -1.64, 9.23], [-6.3, -2.5, 9.08], [-6.73, -0.06, 9.07], [-1.51, 2.45, 9.25], [-2.36, -1.34, 10.23], [-7.27, -1.41, 10.21], [-3.35, -0.26, 11.27], [-5.3, 1.4, 11.25], [-3.33, 3.03, 11.28], [-8.13, -0.23, 11.25], [-7.67, -2.78, 11.28], [-5.78, -1.11, 11.22], [-4.81, 0.0, 12.29], [-16.77, -4.15, 12.32], [-1.44, 0.27, 13.35], [-1.91, 2.77, 13.35], [-3.84, 1.11, 13.35], [-6.24, 0.27, 13.35], [-4.31, -1.38, 13.35], [-6.24, -3.04, 13.35], [-2.4, 1.38, 14.39], [-7.19, 1.38, 14.39], [-3.35, 2.5, 15.43], [-2.88, 0.0, 15.43], [-0.96, 1.66, 15.43], [-5.75, -1.66, 15.43], [-7.68, 0.0, 15.43], [-5.75, 1.66, 15.43], [-4.8, 2.77, 16.47], [-7.19, -1.38, 16.47], [-8.63, -1.11, 17.51], [-6.71, -2.77, 17.51], [-1.44, -0.27, 17.51], [-3.84, -1.11, 17.51], [-4.31, 1.38, 17.51], [-6.24, -0.27, 17.51], [-2.4, 4.15, 18.55], [-4.8, 0.0, 18.55], [-0.96, 1.11, 19.59], [-2.88, 2.77, 19.59], [-8.15, 0.27, 19.59], [-5.75, 1.11, 19.59], [-5.28, -1.38, 19.59], [-3.35, 0.27, 19.59], [-2.39, 1.35, 20.65], [-4.83, -2.74, 20.63], [-6.32, -2.4, 21.55], [-6.85, 0.07, 21.7], [-1.48, 2.47, 21.72], [-3.81, 1.6, 21.75], [-1.88, -0.05, 21.71], [-3.79, -1.69, 21.68], [-7.28, -1.33, 22.7], [-4.76, 2.71, 22.78], [-8.18, -0.39, 23.95], [-7.46, -2.8, 23.64], [-5.7, -1.05, 23.45], [-3.36, -0.37, 23.77], [-5.33, 1.34, 23.88], [-3.38, 2.96, 23.96], [-2.39, 4.13, 24.9], [-4.86, -0.17, 24.7], [-5.51, -1.43, 25.73], [-1.32, 0.9, 25.63], [-3.92, 0.57, 25.9], [-14.35, -2.75, 6.67], [-10.65, -4.08, 7.26], [-9.27, -1.86, 6.88], [-11.97, -6.89, 8.28], [-9.76, -2.9, 8.05], [-11.1, -2.47, 9.16], [-9.03, -4.13, 9.19], [-11.05, -5.79, 9.23], [-13.49, -6.66, 9.08], [-13.92, -4.22, 9.07], [-8.71, -1.7, 9.25], [-9.55, -5.49, 10.23], [-14.46, -5.57, 10.21], [-10.54, -4.41, 11.27], [-12.49, -2.76, 11.25], [-10.52, -1.12, 11.28], [-15.33, -4.39, 11.25], [-14.86, -6.93, 11.28], [-12.97, -5.26, 11.22], [-12.0, -4.15, 12.29], [-9.58, -0.0, 12.32], [-8.63, -3.88, 13.35], [-9.11, -1.38, 13.35], [-11.03, -3.04, 13.35], [-13.43, -3.88, 13.35], [-11.5, -5.54, 13.35], [-13.43, -7.19, 13.35], [-9.59, -2.77, 14.39], [-14.39, -2.77, 14.39], [-10.55, -1.66, 15.43], [-10.07, -4.15, 15.43], [-8.15, -2.5, 15.43], [-12.94, -5.81, 15.43], [-14.87, -4.15, 15.43], [-12.94, -2.5, 15.43], [-11.99, -1.38, 16.47], [-14.39, -5.54, 16.47], [-15.83, -5.26, 17.51], [-13.9, -6.92, 17.51], [-8.63, -4.43, 17.51], [-11.03, -5.26, 17.51], [-11.5, -2.77, 17.51], [-13.43, -4.43, 17.51], [-9.59, 0.0, 18.55], [-11.99, -4.15, 18.55], [-8.15, -3.04, 19.59], [-10.07, -1.38, 19.59], [-15.34, -3.88, 19.59], [-12.94, -3.04, 19.59], [-12.47, -5.54, 19.59], [-10.55, -3.88, 19.59], [-9.59, -2.77, 20.63], [-11.98, -6.92, 20.62], [-13.47, -6.6, 21.53], [-13.99, -4.13, 21.73], [-8.73, -1.62, 21.7], [-11.0, -2.5, 21.75], [-9.04, -4.16, 21.66], [-10.97, -5.86, 21.66], [-14.38, -5.59, 22.7], [-9.56, -5.5, 22.75], [-15.3, -4.69, 23.95], [-14.55, -7.08, 23.63], [-12.78, -5.35, 23.51], [-10.6, -4.33, 23.56], [-12.5, -2.69, 23.93], [-10.67, -1.02, 24.01], [-7.36, -3.95, 24.99], [-12.03, -4.23, 24.64], [-13.36, -4.62, 25.68], [-8.62, -2.92, 25.69], [-10.89, -4.28, 25.89], [-14.02, -2.84, 44.5], [-16.25, -4.51, 44.5], [-13.42, -7.02, 43.67], [-2.78, 2.23, 43.67], [-15.3, -6.69, 43.66], [-13.04, -5.08, 43.66], [-2.98, 2.79, 41.88], [-13.04, -7.47, 41.89], [-14.88, -5.98, 40.56], [-12.2, -5.09, 40.56], [-2.25, 2.42, 40.15], [-13.0, -6.65, 40.15], [-13.87, -3.37, 39.33], [-16.62, -4.13, 39.33], [-1.94, 1.58, 38.24], [-13.58, -5.97, 38.24], [-13.57, -4.2, 37.41], [-14.8, -7.59, 37.41], [-15.32, -4.14, 37.02], [-3.63, 3.3, 37.03], [-14.73, -6.78, 35.68], [-12.83, -4.56, 35.68], [-14.65, -3.06, 34.34], [-2.36, 3.35, 34.34], [-14.0, -7.15, 33.95], [-3.18, 1.78, 33.96], [-1.65, 0.92, 33.13], [-13.99, -5.38, 33.13], [-16.1, -3.83, 32.04], [-3.75, 2.49, 32.05], [-1.32, 0.08, 31.2], [-14.56, -4.68, 31.19], [-12.68, -5.33, 30.81], [-15.35, -6.25, 30.81], [-14.61, -3.85, 29.48], [-0.56, -0.25, 29.47], [-2.57, 1.12, 28.07], [-14.42, -6.13, 27.81], [-13.94, -4.24, 27.73], [-0.82, 0.48, 27.73], [-16.09, -4.3, 26.54], [-13.85, -2.47, 27.0], [-9.22, -0.07, 44.5], [-11.46, -1.74, 44.5], [-8.63, -4.25, 43.67], [-12.37, -3.31, 43.67], [-10.51, -3.92, 43.66], [-8.24, -2.31, 43.66], [-12.57, -2.75, 41.88], [-8.24, -4.7, 41.89], [-10.09, -3.21, 40.56], [-7.41, -2.32, 40.56], [-11.84, -3.12, 40.15], [-8.2, -3.88, 40.15], [-9.07, -0.6, 39.33], [-11.83, -1.36, 39.33], [-11.53, -3.96, 38.24], [-8.78, -3.2, 38.24], [-8.77, -1.44, 37.41], [-10.01, -4.83, 37.41], [-10.53, -1.38, 37.02], [-13.22, -2.24, 37.03], [-9.94, -4.02, 35.68], [-8.03, -1.8, 35.68], [-9.85, -0.29, 34.34], [-11.95, -2.19, 34.34], [-9.21, -4.38, 33.95], [-12.77, -3.76, 33.96], [-11.24, -4.61, 33.13], [-9.19, -2.61, 33.13], [-11.28, -1.06, 32.02], [-13.35, -3.05, 32.04], [-10.92, -5.44, 31.22], [-9.75, -1.9, 31.16], [-7.87, -2.61, 30.81], [-10.54, -3.48, 30.81], [-9.63, -1.12, 29.39], [-10.15, -5.87, 29.52], [-12.22, -4.4, 28.15], [-9.62, -3.49, 28.07], [-9.15, -1.72, 27.65], [-10.27, -5.25, 27.73], [-11.11, -1.63, 26.92], [-8.92, -0.11, 26.5], [-4.42, 2.7, 44.5], [-6.66, 1.03, 44.5], [-3.83, -1.48, 43.67], [-7.58, -0.54, 43.67], [-5.71, -1.15, 43.66], [-3.45, 0.46, 43.66], [-7.77, 0.02, 41.88], [-3.45, -1.93, 41.89], [-5.29, -0.45, 40.56], [-2.61, 0.45, 40.56], [-7.04, -0.35, 40.15], [-3.41, -1.11, 40.15], [-4.28, 2.17, 39.33], [-7.03, 1.4, 39.33], [-6.74, -1.19, 38.24], [-3.99, -0.43, 38.24], [-3.98, 1.33, 37.41], [-5.21, -2.06, 37.41], [-5.73, 1.39, 37.02], [-8.43, 0.53, 37.03], [-5.14, -1.25, 35.68], [-3.24, 0.97, 35.68], [-5.06, 2.48, 34.34], [-7.16, 0.58, 34.34], [-4.41, -1.61, 33.95], [-7.97, -0.99, 33.96], [-6.44, -1.85, 33.13], [-4.4, 0.16, 33.13], [-6.51, 1.7, 32.05], [-8.55, -0.3, 32.03], [-6.11, -2.7, 31.2], [-4.96, 0.83, 31.24], [-3.08, 0.2, 30.82], [-5.76, -0.74, 30.82], [-4.97, 1.75, 29.57], [-5.4, -3.12, 29.48], [-7.29, -1.88, 27.81], [-4.66, -0.74, 28.18], [-4.44, 1.34, 27.81], [-5.38, -2.31, 27.75], [-6.24, 1.03, 26.98], [-4.22, 2.99, 27.06]], "largest_force_eV_per_A": 0.095}, "notes_on_the_results": {"warnings": ["AlF₃'s bare levels, and so the dipole, are those of its partly filled plane, and may be far from a real surface's. So may the line-up, where the crystals hardly bond.", "The joined cell has rearranged, moving an atom of F in AlF₃ by 2.1 Å, and another search could end elsewhere.", "The crystals have begun to react or mix, and the values include that. These atoms have lost at least half of their shortest bonds to their own crystal, and are bonded to the other: 1 O of Nb₂O₅ (from Nb to Al).", "Alone, the slab of AlF₃ has rearranged, moving an atom of F by 1.6 Å. Its bare levels are that slab's, and the work is measured against it."]}, "run_times": ["structure search with the learned potential PET-MAD and D3 (270 atoms): 1,489 s on 16 vCPUs (AMD EPYC).", "r²SCAN+rVV10 potentials and edges of a bulk crystal in our DFT code, 2 runs (8 to 14 atoms): 8 to 9 s each on 16 vCPUs (AMD EPYC, Intel Xeon).", "HSE06 band edges of a bulk crystal in our DFT code, 2 runs (8 to 14 atoms): 10 to 19 s each on 16 vCPUs (Intel Xeon).", "r²SCAN+rVV10 relaxation of a slab in our DFT code, 5 runs (126 to 270 atoms): 343 to 1,873 s each on 16 vCPUs (AMD EPYC, Intel Xeon).", "r²SCAN+rVV10 single point of a slab in our DFT code, 2 runs (270 atoms): 165 to 234 s each on 60 vCPUs (AMD EPYC, Intel Xeon).", "r²SCAN+rVV10 single point of a slab in our DFT code, 3 runs (126 to 144 atoms): 90 to 154 s each on 16 vCPUs (AMD EPYC, Intel Xeon)."]}